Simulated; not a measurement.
{"material": "Pm-3m LaCd(111) on I4/mmm Li₂CN₂(101)", "family": "metals on semiconductors and insulators", "design": {"substrate": "Li2CN2", "film": "LaCd", "fit": 1}, "method": "One abrupt interface between two stoichiometric slabs in vacuum, at 0 K, with the film strained to the substrate. Indices are on the axes of each space group's standard setting. Each crystal was relaxed beforehand in r²SCAN+rVV10 in VASP. The learned potential PET-MAD ranked its faces and endings, and with D3 chose the arrangement, and but for magnetic metals and some other magnets set the film's thinning and inner displacements and each slab's far face, which DFT holds as they are. r²SCAN+rVV10 in our DFT code (PAW, 480 eV, dipole correction) relaxed up to 6 Å on each side of the interface, and the same atoms of each slab alone, for up to three pairs of endings. The values are those of the pair with the highest work of separation less the cost of its two cuts, which is the potential's less what the bare slabs gain in DFT. Band edges are those of the unstrained bulk crystals in HSE06, plus any spin–orbit shift from r²SCAN in VASP, lined up by the atoms' potentials in each slab's middle, and followed to the interface along any field there.", "check_against_measurements": {"summary": "The barriers were compared with published measurements on 249 pairs, whatever face was measured and with a pair's two barriers related by its measured gap, and were 0.45 eV off for electrons and 0.53 for holes (root mean square), with the largest misses on wide gaps. Their differences between two substrates under one metal beat predicting none, though for electrons only narrowly without the gaps of over 5 eV, but those between two metals on one substrate didn't: they were 0.44 eV off against 0.38, though 70% of those measured at 0.2 eV or more had the right sign. The works were compared with those of 62 pairs, mostly from liquid drops on ceramics or glass and then raised by 28% (the median by which the solid metals' calculated surface energies exceed their liquids' measured surface tensions), and were 0.76 J/m² too high on average, most of all on nitrides, SiC and diamond, and their differences were worse than predicting none (1.04 against 0.54 J/m²). The dipole is unchecked. Where two metals' barriers were calculated to differ by 0.65 eV or more, the measured difference was typically a third of that, so a ranking of metals is the calculation's, and may not hold in real contacts. The 25 electron barriers that were calculated at 0.6 eV or less, with 1.5 eV or more for holes, were 0.5 eV too low on average. About a fifth of the library was added after this comparison: most of its magnets, ordered alloys and semimetals, every crystal of over 24 atoms, and those with Pr, Nd or a noble gas. Eleven electron barriers with those metals, seven of them Cr's, were then 0.77 eV off, or 0.43 without Cr on BN, which was 2.2 eV too low. Three more were stopped unfinished.", "properties": {"electron barrier": {"bar": "missed, with an error in a change of substrate of 0.63 eV, against a bar of 0.40 and 1.31 for predicting no change", "least_change_taken_as_resolved": "0.65 eV"}, "hole barrier": {"bar": "missed, with an error in a change of substrate of 0.80 eV, against a bar of 0.40 and 1.71 for predicting no change", "least_change_taken_as_resolved": "0.8 eV"}}, "failed": {"a barrier's change between two metals on one substrate": "an error of 0.44 eV, against a bar of 0.40 and 0.38 for predicting no change", "work of separation": "an error in a change of 1.04 J/m², against a bar of 0.45 and 0.54 for predicting no change"}}, "known_limit": "Against measurements of liquid metals on crystals with a gap, this method's works of separation did worse than predicting no change. They are those of ideal, clean faces, and can be many times the measured ones, above all on diamond, SiC and nitrides. Our DFT code often warns that a k-mesh, which is shifted off Γ, lacks the crystal's symmetry. For 107 bulk crystals with that warning, the HSE06 gaps were within 0.1 eV of VASP's. Its effect on the slabs is untested.", "warnings": ["Nothing tests how far the two crystals would react in time, or whether this interface could be grown. Other faces, endings or oxygen contents can give very different values."], "substrate": {"formula": "Li2CN2", "space_group": "I4/mmm", "lattice_lengths_A": [3.635, 3.635, 8.727], "face": "(101)", "cells_in_the_ending": 1, "outer_planes_before_relaxing": "Li, N at 0.4 Å, C at 0.8 Å, N at 1.3 Å", "on_the_relaxed_bare_face": "each element's outermost atom lies at a depth of 0.0 Å for Li, 0.3 Å for N and 0.7 Å for C", "hse06_gap_eV": 4.92, "r2scan_rvv10_gap_without_spin_orbit_coupling_eV": 3.94, "spin_orbit_coupling_included": false, "bare_ionisation_energy_eV": 5.17, "bare_electron_affinity_eV": 0.25}, "film": {"formula": "LaCd", "space_group": "Pm-3m", "lattice_lengths_A": [3.905, 3.905, 3.905], "face": "(111)", "cells_in_the_ending": 1, "outer_planes_before_relaxing": "La, Cd at 1.1 Å, La at 2.3 Å", "on_the_relaxed_bare_face": "each element's outermost atom lies at a depth of 0.0 Å for La and 0.8 Å for Cd", "note": "The lattice lengths are the unstrained crystal's, and the bare levels the strained film's.", "bare_work_function_eV": 2.48}, "fit": "4 cells of LaCd(111) on 6 of Li₂CN₂(101), with [1-21] along [10-1], in 103.1 Å² and 228 atoms; the film is strained by −1.2% and −1.3% in the plane and +1.2% along its normal", "values": {"electron_barrier_eV": 1.42, "hole_barrier_eV": 3.5, "work_of_separation_J_per_m2": 0.73, "shortest_distance_across_A": 2.67, "interface_dipole_eV": 0.8}, "standard_errors": {}, "definitions": {"electron_barrier_eV": "The substrate's conduction edge less the Fermi level.", "hole_barrier_eV": "The Fermi level less the substrate's valence edge.", "work_of_separation_J_per_m2": "The energy to part the interface into two relaxed slabs, with the film still strained.", "shortest_distance_across_A": "The shortest distance between an atom of the substrate and one of the film.", "interface_dipole_eV": "How far joining raises the film's levels against the substrate's, from where a common vacuum level puts them."}, "search": ["the learned potential PET-MAD, with D3's dispersion, relaxed 32 placings of 2 pairs of endings, and has a work of separation of 0.79 J/m² for this one", "Li₂CN₂ ends, before relaxing and in one cell of its face, in Li, N at 0.4 Å, C at 0.8 Å, N at 1.3 Å", "LaCd ends, before relaxing and in one cell of its face, in La, Cd at 1.1 Å, La at 2.3 Å"], "other_endings": ["in the same DFT with LaCd ending in Cd, La at 1.1 Å, Cd at 2.3 Å, which ranks 0.16 J/m² behind: electron barrier 1.65 eV, hole barrier 3.27 eV, dipole +1.75 eV and work of separation 0.60 J/m², with a bare work function of 3.65 eV for LaCd and La–N nearest across (its joined cell's furthest atom, of Cd, moved 0.55 Å)"], "bonding": "shortest distance across 2.67 Å (La–N, the film's atom first); contacts within 1.17 times their covalent radii and 0.7 Å of both atoms' shortest: La–N 4.8 per nm² at 2.67–2.80 Å, La–Li 4.8 per nm² at 2.88–3.35 Å, La–C 4.8 per nm² at 2.92–3.14 Å, Cd–Li 1.0 per nm² at 3.06 Å", "structure": {"cell_A": [[0.0, 9.454, 0.0], [-10.906, 0.0, 0.0], [0.0, 0.0, 46.08]], "symbols": "Li N C N Li Li N C N Li Li N C N Li Li N C N Li Li N C N Li Li N C N Li Li N C N Li Li N C N Li Li N C N Li Li N C N Li Li N C N Li Li N C N Li Li N C N Li Li N C N Li Li N C N Li Li N C N Li Li N C N Li Li N C N Li Li N C N Li Li N C N Li Li N C N Li Li N C N Li Li N C N Li Li N C N Li Li N C N Li Li N C N Li Li N C N Li Li N C N Li Li N C N Li Li N C N Li Li N C N Li Li N C N Li Li N C N Li Li N C N Li Li N C N Li Li N C N Li Cd La Cd La Cd La Cd La Cd La Cd La Cd La Cd La Cd La Cd La Cd La Cd La Cd La Cd La Cd La Cd La Cd La Cd La Cd La Cd La Cd La Cd La Cd La Cd La", "substrate_atoms": 180, "positions_from_the_learned_potential_A": [[-7.27, 9.0, 6.8], [-5.45, 8.25, 7.1], [-5.45, 7.11, 7.52], [-5.45, 5.96, 7.96], [-7.27, 5.13, 8.36], [-5.46, 5.87, 10.02], [-7.27, 5.0, 10.41], [-5.45, 8.59, 10.87], [-5.45, 7.45, 11.33], [-7.27, 6.58, 11.7], [-5.45, 7.27, 13.38], [-7.27, 6.4, 13.74], [-7.27, 5.26, 14.21], [-5.45, 8.85, 14.69], [-7.27, 7.97, 15.05], [-5.45, 8.67, 16.73], [-7.27, 7.79, 17.1], [-7.27, 6.66, 17.57], [-7.27, 5.52, 18.04], [-7.27, 9.37, 18.41], [-7.27, 5.34, 20.09], [-7.28, 9.19, 20.46], [-7.28, 8.06, 20.93], [-7.28, 6.93, 21.41], [-5.45, 6.05, 21.68], [-7.2, 6.75, 23.39], [-5.46, 5.72, 23.67], [-8.98, 4.81, 24.35], [-6.98, 8.28, 24.8], [-5.45, 6.93, 25.15], [-5.45, 4.28, 6.8], [-3.63, 3.52, 7.1], [-3.63, 2.38, 7.52], [-3.64, 1.23, 7.96], [-5.45, 0.4, 8.36], [-3.64, 1.14, 10.02], [-5.45, 0.27, 10.41], [-3.64, 3.86, 10.87], [-3.64, 2.73, 11.33], [-5.45, 1.85, 11.7], [-3.64, 2.55, 13.38], [-5.45, 1.67, 13.74], [-5.45, 0.53, 14.21], [-3.64, 4.12, 14.69], [-5.45, 3.25, 15.05], [-3.64, 3.94, 16.73], [-5.45, 3.07, 17.1], [-5.45, 1.93, 17.57], [-5.45, 0.8, 18.04], [-5.45, 4.64, 18.41], [-5.45, 0.62, 20.09], [-5.45, 4.46, 20.45], [-5.45, 3.32, 20.9], [-5.45, 2.18, 21.35], [-3.61, 1.33, 21.69], [-5.45, 1.89, 23.28], [-3.62, 1.02, 23.75], [-7.13, 9.38, 24.26], [-5.44, 3.42, 24.51], [-3.78, 2.51, 25.1], [-3.64, 9.0, 6.8], [-1.81, 8.25, 7.1], [-1.82, 7.11, 7.52], [-1.82, 5.96, 7.96], [-3.63, 5.13, 8.36], [-1.82, 5.87, 10.02], [-3.64, 5.0, 10.41], [-1.82, 8.59, 10.87], [-1.82, 7.45, 11.33], [-3.64, 6.58, 11.7], [-1.82, 7.27, 13.38], [-3.64, 6.4, 13.74], [-3.64, 5.26, 14.21], [-1.82, 8.85, 14.69], [-3.64, 7.97, 15.05], [-1.82, 8.67, 16.73], [-3.64, 7.79, 17.1], [-3.64, 6.66, 17.57], [-3.64, 5.52, 18.04], [-3.64, 9.37, 18.41], [-3.64, 5.34, 20.09], [-3.63, 9.19, 20.46], [-3.62, 8.06, 20.93], [-3.62, 6.93, 21.41], [-1.81, 6.08, 21.77], [-3.71, 6.74, 23.39], [-1.86, 5.96, 23.95], [-5.45, 4.56, 24.09], [-3.92, 8.27, 24.8], [-2.01, 7.59, 25.31], [-1.82, 4.28, 6.8], [-10.9, 3.52, 7.1], [-10.9, 2.38, 7.52], [-10.91, 1.23, 7.96], [-1.82, 0.4, 8.36], [-0.0, 1.14, 10.02], [-1.82, 0.27, 10.41], [-0.0, 3.86, 10.87], [0.0, 2.73, 11.33], [-1.82, 1.85, 11.7], [0.0, 2.55, 13.38], [-1.82, 1.67, 13.74], [-1.82, 0.53, 14.21], [0.0, 4.12, 14.69], [-1.82, 3.25, 15.05], [0.0, 3.94, 16.73], [-1.82, 3.07, 17.1], [-1.82, 1.93, 17.57], [-1.82, 0.8, 18.04], [-1.82, 4.64, 18.41], [-1.82, 0.62, 20.09], [-1.81, 4.48, 20.51], [-1.81, 3.35, 20.97], [-1.81, 2.21, 21.44], [-10.9, 1.36, 21.76], [-1.85, 2.06, 23.46], [-10.9, 1.28, 23.95], [-3.77, 9.37, 24.26], [-1.99, 3.67, 24.82], [-10.9, 2.94, 25.34], [-10.91, 9.0, 6.8], [-9.09, 8.25, 7.1], [-9.09, 7.11, 7.52], [-9.09, 5.96, 7.96], [-10.9, 5.13, 8.36], [-9.09, 5.87, 10.02], [-0.0, 5.0, 10.41], [-9.09, 8.59, 10.87], [-9.09, 7.45, 11.33], [0.0, 6.58, 11.7], [-9.09, 7.27, 13.38], [0.0, 6.4, 13.74], [0.0, 5.26, 14.21], [-9.09, 8.85, 14.69], [-0.0, 7.97, 15.05], [-9.09, 8.67, 16.73], [0.0, 7.79, 17.1], [0.0, 6.66, 17.57], [0.0, 5.52, 18.04], [0.0, 9.37, 18.41], [0.0, 5.34, 20.09], [-10.91, 9.19, 20.51], [-10.91, 8.08, 21.01], [-10.9, 6.95, 21.52], [-9.09, 6.09, 21.77], [-0.0, 6.86, 23.58], [-9.05, 5.97, 23.95], [-1.92, 4.81, 24.35], [-10.9, 8.49, 24.94], [-8.89, 7.6, 25.31], [-9.09, 4.28, 6.8], [-7.27, 3.52, 7.1], [-7.27, 2.38, 7.52], [-7.27, 1.23, 7.96], [-9.09, 0.4, 8.36], [-7.27, 1.14, 10.02], [-9.09, 0.27, 10.41], [-7.27, 3.86, 10.87], [-7.27, 2.73, 11.33], [-9.09, 1.85, 11.7], [-7.27, 2.55, 13.38], [-9.09, 1.67, 13.74], [-9.09, 0.53, 14.21], [-7.27, 4.12, 14.69], [-9.09, 3.25, 15.05], [-7.27, 3.94, 16.73], [-9.09, 3.07, 17.1], [-9.09, 1.93, 17.57], [-9.09, 0.8, 18.04], [-9.09, 4.64, 18.41], [-9.09, 0.62, 20.09], [-9.1, 4.48, 20.51], [-9.09, 3.35, 20.97], [-9.09, 2.22, 21.44], [-7.28, 1.33, 21.7], [-9.05, 2.06, 23.46], [-7.28, 1.02, 23.76], [-10.9, 0.16, 24.42], [-8.9, 3.67, 24.82], [-7.11, 2.52, 25.1], [-0.02, 2.99, 39.28], [-2.75, 1.41, 38.4], [-0.02, 9.29, 37.49], [-0.02, 2.99, 36.11], [-2.75, 1.42, 35.05], [-0.02, 9.29, 33.92], [-0.02, 2.99, 32.78], [-2.78, 1.41, 31.62], [-0.01, 9.32, 30.67], [-0.0, 2.99, 29.42], [-2.8, 1.45, 28.17], [-10.9, 9.31, 27.42], [-5.47, 2.99, 39.28], [-8.2, 1.41, 38.4], [-5.48, 9.29, 37.49], [-5.47, 2.99, 36.11], [-8.2, 1.42, 35.05], [-5.47, 9.29, 33.92], [-5.47, 2.99, 32.78], [-8.15, 1.41, 31.62], [-5.46, 9.26, 30.28], [-5.46, 2.95, 29.34], [-8.11, 1.45, 28.17], [-5.46, 9.16, 26.94], [-2.74, 7.71, 39.28], [-5.47, 6.14, 38.4], [-2.75, 4.56, 37.49], [-2.75, 7.72, 36.11], [-5.47, 6.15, 35.05], [-2.74, 4.57, 33.92], [-2.74, 7.72, 32.78], [-5.46, 6.15, 31.66], [-2.77, 4.55, 30.47], [-2.66, 7.73, 29.46], [-5.46, 6.2, 28.3], [-2.69, 4.6, 27.18], [-8.2, 7.71, 39.28], [-0.02, 6.14, 38.4], [-8.2, 4.56, 37.49], [-8.2, 7.72, 36.11], [-0.02, 6.15, 35.05], [-8.2, 4.57, 33.92], [-8.2, 7.72, 32.78], [-0.01, 6.12, 31.62], [-8.15, 4.55, 30.48], [-8.25, 7.73, 29.46], [-0.01, 6.13, 28.16], [-8.23, 4.6, 27.19]], "relaxed_positions_A": [[-7.27, 9.0, 6.8], [-5.45, 8.25, 7.1], [-5.45, 7.11, 7.52], [-5.45, 5.96, 7.96], [-7.27, 5.13, 8.36], [-5.46, 5.87, 10.02], [-7.27, 5.0, 10.41], [-5.45, 8.59, 10.87], [-5.45, 7.45, 11.33], [-7.27, 6.58, 11.7], [-5.45, 7.27, 13.38], [-7.27, 6.4, 13.74], [-7.27, 5.26, 14.21], [-5.45, 8.85, 14.69], [-7.27, 7.97, 15.05], [-5.45, 8.67, 16.73], [-7.27, 7.79, 17.1], [-7.27, 6.66, 17.57], [-7.27, 5.52, 18.04], [-7.27, 9.37, 18.41], [-7.27, 5.34, 20.09], [-7.28, 9.19, 20.44], [-7.26, 8.05, 20.91], [-7.25, 6.92, 21.38], [-5.45, 5.99, 21.72], [-7.19, 6.72, 23.41], [-5.45, 5.66, 23.69], [-8.97, 4.82, 24.27], [-7.02, 8.23, 24.78], [-5.45, 6.88, 25.21], [-5.45, 4.28, 6.8], [-3.63, 3.52, 7.1], [-3.63, 2.38, 7.52], [-3.64, 1.23, 7.96], [-5.45, 0.4, 8.36], [-3.64, 1.14, 10.02], [-5.45, 0.27, 10.41], [-3.64, 3.86, 10.87], [-3.64, 2.73, 11.33], [-5.45, 1.85, 11.7], [-3.64, 2.55, 13.38], [-5.45, 1.67, 13.74], [-5.45, 0.53, 14.21], [-3.64, 4.12, 14.69], [-5.45, 3.25, 15.05], [-3.64, 3.94, 16.73], [-5.45, 3.07, 17.1], [-5.45, 1.93, 17.57], [-5.45, 0.8, 18.04], [-5.45, 4.64, 18.41], [-5.45, 0.62, 20.09], [-5.45, 4.44, 20.42], [-5.45, 3.31, 20.89], [-5.45, 2.17, 21.36], [-3.62, 1.3, 21.74], [-5.45, 1.88, 23.35], [-3.63, 1.0, 23.75], [-7.16, 9.33, 24.25], [-5.45, 3.38, 24.61], [-3.73, 2.48, 25.16], [-3.64, 9.0, 6.8], [-1.81, 8.25, 7.1], [-1.82, 7.11, 7.52], [-1.82, 5.96, 7.96], [-3.63, 5.13, 8.36], [-1.82, 5.87, 10.02], [-3.64, 5.0, 10.41], [-1.82, 8.59, 10.87], [-1.82, 7.45, 11.33], [-3.64, 6.58, 11.7], [-1.82, 7.27, 13.38], [-3.64, 6.4, 13.74], [-3.64, 5.26, 14.21], [-1.82, 8.85, 14.69], [-3.64, 7.97, 15.05], [-1.82, 8.67, 16.73], [-3.64, 7.79, 17.1], [-3.64, 6.66, 17.57], [-3.64, 5.52, 18.04], [-3.64, 9.37, 18.41], [-3.64, 5.34, 20.09], [-3.63, 9.19, 20.43], [-3.64, 8.05, 20.91], [-3.65, 6.92, 21.38], [-1.82, 6.08, 21.77], [-3.72, 6.72, 23.41], [-1.85, 5.96, 23.84], [-5.45, 4.51, 24.15], [-3.89, 8.23, 24.78], [-1.93, 7.54, 25.3], [-1.82, 4.28, 6.8], [-10.9, 3.52, 7.1], [-10.9, 2.38, 7.52], [-10.91, 1.23, 7.96], [-1.82, 0.4, 8.36], [-0.0, 1.14, 10.02], [-1.82, 0.27, 10.41], [-0.0, 3.86, 10.87], [0.0, 2.73, 11.33], [-1.82, 1.85, 11.7], [0.0, 2.55, 13.38], [-1.82, 1.67, 13.74], [-1.82, 0.53, 14.21], [0.0, 4.12, 14.69], [-1.82, 3.25, 15.05], [0.0, 3.94, 16.73], [-1.82, 3.07, 17.1], [-1.82, 1.93, 17.57], [-1.82, 0.8, 18.04], [-1.82, 4.64, 18.41], [-1.82, 0.62, 20.09], [-1.81, 4.48, 20.47], [-1.82, 3.34, 20.94], [-1.83, 2.21, 21.42], [-10.91, 1.38, 21.79], [-1.87, 2.07, 23.49], [-10.91, 1.35, 23.91], [-3.75, 9.33, 24.25], [-2.02, 3.68, 24.75], [-10.91, 3.07, 25.29], [-10.91, 9.0, 6.8], [-9.09, 8.25, 7.1], [-9.09, 7.11, 7.52], [-9.09, 5.96, 7.96], [-10.9, 5.13, 8.36], [-9.09, 5.87, 10.02], [-0.0, 5.0, 10.41], [-9.09, 8.59, 10.87], [-9.09, 7.45, 11.33], [0.0, 6.58, 11.7], [-9.09, 7.27, 13.38], [0.0, 6.4, 13.74], [0.0, 5.26, 14.21], [-9.09, 8.85, 14.69], [0.0, 7.97, 15.05], [-9.09, 8.67, 16.73], [0.0, 7.79, 17.1], [0.0, 6.66, 17.57], [0.0, 5.52, 18.04], [0.0, 9.37, 18.41], [0.0, 5.34, 20.09], [-10.91, 9.21, 20.48], [-10.91, 8.08, 20.95], [-10.91, 6.94, 21.42], [-9.09, 6.09, 21.77], [-0.0, 6.83, 23.53], [-9.06, 5.96, 23.84], [-1.94, 4.82, 24.27], [-10.91, 8.48, 24.73], [-8.98, 7.54, 25.3], [-9.09, 4.28, 6.8], [-7.27, 3.52, 7.1], [-7.27, 2.38, 7.52], [-7.27, 1.23, 7.96], [-9.09, 0.4, 8.36], [-7.27, 1.14, 10.02], [-9.09, 0.27, 10.41], [-7.27, 3.86, 10.87], [-7.27, 2.73, 11.33], [-9.09, 1.85, 11.7], [-7.27, 2.55, 13.38], [-9.09, 1.67, 13.74], [-9.09, 0.53, 14.21], [-7.27, 4.12, 14.69], [-9.09, 3.25, 15.05], [-7.27, 3.94, 16.73], [-9.09, 3.07, 17.1], [-9.09, 1.93, 17.57], [-9.09, 0.8, 18.04], [-9.09, 4.64, 18.41], [-9.09, 0.62, 20.09], [-9.09, 4.48, 20.47], [-9.08, 3.34, 20.94], [-9.08, 2.21, 21.42], [-7.29, 1.3, 21.74], [-9.03, 2.07, 23.49], [-7.28, 1.0, 23.75], [-10.91, 0.18, 24.27], [-8.88, 3.69, 24.75], [-7.17, 2.49, 25.17], [-0.01, 3.01, 39.17], [-2.74, 1.43, 38.3], [-0.01, 9.31, 37.39], [-0.01, 3.01, 36.01], [-2.73, 1.44, 34.95], [-0.01, 9.32, 33.82], [-0.01, 3.02, 32.68], [-2.79, 1.42, 31.51], [-0.01, 9.37, 30.53], [-0.01, 3.13, 29.38], [-2.85, 1.45, 28.08], [-10.91, 9.52, 27.19], [-5.46, 3.01, 39.17], [-8.19, 1.43, 38.3], [-5.46, 9.31, 37.39], [-5.46, 3.01, 36.01], [-8.19, 1.44, 34.95], [-5.46, 9.32, 33.82], [-5.46, 3.02, 32.68], [-8.13, 1.42, 31.51], [-5.46, 9.3, 30.2], [-5.46, 3.04, 29.27], [-8.06, 1.45, 28.08], [-5.46, 9.22, 26.88], [-2.73, 7.74, 39.17], [-5.46, 6.16, 38.3], [-2.74, 4.59, 37.39], [-2.74, 7.74, 36.01], [-5.46, 6.17, 34.95], [-2.73, 4.59, 33.82], [-2.73, 7.74, 32.68], [-5.46, 6.2, 31.56], [-2.78, 4.58, 30.51], [-2.64, 7.72, 29.31], [-5.46, 6.23, 28.2], [-2.64, 4.59, 27.2], [-8.19, 7.74, 39.17], [-0.01, 6.16, 38.3], [-8.19, 4.59, 37.39], [-8.19, 7.74, 36.01], [-0.01, 6.17, 34.95], [-8.19, 4.59, 33.82], [-8.19, 7.74, 32.68], [-0.01, 6.18, 31.43], [-8.14, 4.58, 30.52], [-8.28, 7.72, 29.31], [-0.01, 6.35, 27.76], [-8.28, 4.59, 27.21]], "largest_force_eV_per_A": 0.131}, "run_times": ["structure search with the learned potential PET-MAD and D3 (228 atoms): 1,183 s on 16 vCPUs (AMD EPYC).", "r²SCAN+rVV10 potentials and edges of a bulk crystal in our DFT code (5 atoms): 3 s on 16 vCPUs (AMD EPYC).", "HSE06 band edges of a bulk crystal in our DFT code (5 atoms): 5 s on 16 vCPUs (AMD EPYC).", "r²SCAN+rVV10 relaxation of a slab in our DFT code, 5 runs (48 to 228 atoms): 60 to 1,666 s each on 16 vCPUs (AMD EPYC).", "r²SCAN+rVV10 single point of a slab in our DFT code, 2 runs (228 atoms): 267 to 334 s each on 60 vCPUs (AMD EPYC).", "r²SCAN+rVV10 single point of a slab in our DFT code, 3 runs (48 to 180 atoms): 73 to 141 s each on 16 vCPUs (AMD EPYC)."]}